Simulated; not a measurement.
{"material": "P6₃/mmc Cr₂AlC(0001) on Fd-3m MgAl₂O₄(111)", "family": "metals on semiconductors and insulators", "design": {"substrate": "MgAl2O4", "film": "Cr2AlC", "fit": 1}, "method": "One abrupt interface between two stoichiometric slabs in vacuum, at 0 K, with the film strained to the substrate. Indices are on the axes of each space group's standard setting. Each crystal was relaxed beforehand in r²SCAN+rVV10 in VASP. The learned potential PET-MAD ranked its faces and endings, and with D3 chose the arrangement, and but for magnetic metals and some other magnets set the film's thinning and inner displacements and each slab's far face, which DFT holds as they are. r²SCAN+rVV10 in our DFT code (PAW, 480 eV, dipole correction) relaxed up to 6 Å on each side of the interface, and the same atoms of each slab alone, for up to three pairs of endings. The values are those of the pair with the highest work of separation less the cost of its two cuts, which is the potential's less what the bare slabs gain in DFT. Band edges are those of the unstrained bulk crystals in HSE06, plus any spin–orbit shift from r²SCAN in VASP, lined up by the atoms' potentials in each slab's middle, and followed to the interface along any field there.", "check_against_measurements": {"summary": "The barriers were compared with published measurements on 249 pairs, whatever face was measured and with a pair's two barriers related by its measured gap, and were 0.45 eV off for electrons and 0.53 for holes (root mean square), with the largest misses on wide gaps. Their differences between two substrates under one metal beat predicting none, though for electrons only narrowly without the gaps of over 5 eV, but those between two metals on one substrate didn't: they were 0.44 eV off against 0.38, though 70% of those measured at 0.2 eV or more had the right sign. The works were compared with those of 62 pairs, mostly from liquid drops on ceramics or glass and then raised by 28% (the median by which the solid metals' calculated surface energies exceed their liquids' measured surface tensions), and were 0.76 J/m² too high on average, most of all on nitrides, SiC and diamond, and their differences were worse than predicting none (1.04 against 0.54 J/m²). The dipole is unchecked. Where two metals' barriers were calculated to differ by 0.65 eV or more, the measured difference was typically a third of that, so a ranking of metals is the calculation's, and may not hold in real contacts. The 25 electron barriers that were calculated at 0.6 eV or less, with 1.5 eV or more for holes, were 0.5 eV too low on average. About a fifth of the library was added after this comparison: most of its magnets, ordered alloys and semimetals, every crystal of over 24 atoms, and those with Pr, Nd or a noble gas. Eleven electron barriers with those metals, seven of them Cr's, were then 0.77 eV off, or 0.43 without Cr on BN, which was 2.2 eV too low. Three more were stopped unfinished.", "properties": {"electron barrier": {"bar": "missed, with an error in a change of substrate of 0.63 eV, against a bar of 0.40 and 1.31 for predicting no change", "least_change_taken_as_resolved": "0.65 eV"}, "hole barrier": {"bar": "missed, with an error in a change of substrate of 0.80 eV, against a bar of 0.40 and 1.71 for predicting no change", "least_change_taken_as_resolved": "0.8 eV"}}, "failed": {"a barrier's change between two metals on one substrate": "an error of 0.44 eV, against a bar of 0.40 and 0.38 for predicting no change", "work of separation": "an error in a change of 1.04 J/m², against a bar of 0.45 and 0.54 for predicting no change"}}, "known_limit": "Against measurements of liquid metals on crystals with a gap, this method's works of separation did worse than predicting no change. They are those of ideal, clean faces, and can be many times the measured ones, above all on diamond, SiC and nitrides. Our DFT code often warns that a k-mesh, which is shifted off Γ, lacks the crystal's symmetry. For 107 bulk crystals with that warning, the HSE06 gaps were within 0.1 eV of VASP's. Its effect on the slabs is untested.", "warnings": ["Cr₂AlC is taken to have no magnetic order, and so has no spin here, whether or not r²SCAN would give it a moment.", "Nothing tests how far the two crystals would react in time, or whether this interface could be grown. Other faces, endings or oxygen contents can give very different values."], "caution": "Some of these results are doubtful; see the notes after them.", "substrate": {"formula": "MgAl2O4", "space_group": "Fd-3m", "lattice_lengths_A": [8.062, 8.062, 8.062], "face": "(111)", "cells_in_the_ending": 2, "outer_planes_before_relaxing": "Al, Mg₂ at 0.6 Å, O₈ at 1.3 Å, Al₆ at 2.3 Å", "on_the_relaxed_bare_face": "each element's outermost atom lies at a depth of 0.0 Å for Al, 0.3 Å for Mg and 0.6 Å for O", "hse06_gap_eV": 7.27, "r2scan_rvv10_gap_without_spin_orbit_coupling_eV": 6.22, "spin_orbit_coupling_included": false, "bare_ionisation_energy_eV": 5.28, "bare_electron_affinity_eV": -1.99}, "film": {"formula": "Cr2AlC", "space_group": "P6_3/mmc", "lattice_lengths_A": [2.824, 2.824, 12.603], "face": "(0001)", "cells_in_the_ending": 1, "outer_planes_before_relaxing": "Cr, C at 1.1 Å, Cr at 2.1 Å", "on_the_relaxed_bare_face": "each element's outermost atom lies at a depth of 0.0 Å for Cr, 1.0 Å for C and 4.2 Å for Al", "note": "The lattice lengths are the unstrained crystal's, and the bare levels the strained film's.", "bare_work_function_eV": 4.7}, "fit": "8 cells of Cr₂AlC(0001) on 2 of MgAl₂O₄(111), with [11-20] along [1-10], in 56.3 Å² and 176 atoms; the film is strained by +0.9% and +0.9% in the plane and −0.8% along its normal", "values": {"electron_barrier_eV": 2.18, "hole_barrier_eV": 5.09, "work_of_separation_J_per_m2": 2.91, "shortest_distance_across_A": 2.04, "interface_dipole_eV": 4.51}, "standard_errors": {"electron_barrier_eV": 0.29, "hole_barrier_eV": 0.29, "interface_dipole_eV": 0.29}, "definitions": {"electron_barrier_eV": "The substrate's conduction edge less the Fermi level.", "hole_barrier_eV": "The Fermi level less the substrate's valence edge.", "work_of_separation_J_per_m2": "The energy to part the interface into two relaxed slabs, with the film still strained.", "shortest_distance_across_A": "The shortest distance between an atom of the substrate and one of the film.", "interface_dipole_eV": "How far joining raises the film's levels against the substrate's, from where a common vacuum level puts them.", "standard_errors": "Rough allowances for tied endings, a field in a slab, charge in r²SCAN's bands or a semimetal's gap on the k-mesh. They aren't statistical, and leave out the method's own error."}, "search": ["the learned potential PET-MAD, with D3's dispersion, relaxed 32 placings of 2 pairs of endings, and has a work of separation of 2.71 J/m² for this one", "MgAl₂O₄(111) is made neutral by a partly filled outer plane, and ends, before relaxing and in 2 cells of its face, in Al, Mg₂ at 0.6 Å, O₈ at 1.3 Å, Al₆ at 2.3 Å", "Cr₂AlC ends, before relaxing and in one cell of its face, in Cr, C at 1.1 Å, Cr at 2.1 Å"], "other_endings": ["in the same DFT with Cr₂AlC ending in Al, Cr at 2.1 Å, which ranks 0.95 J/m² behind: electron barrier 0.81 eV, hole barrier 6.46 eV, dipole +5.70 eV and work of separation 1.90 J/m², with a bare work function of 4.52 eV for Cr₂AlC and Al–O nearest across (its joined cell's furthest atom, of Mg, moved 0.91 Å; less sure, for a field in a slab and states deep in a bare slab's gap)"], "bonding": "shortest distance across 2.04 Å (Cr–O, the film's atom first); contacts within 1.17 times their covalent radii and 0.7 Å of both atoms' shortest: Cr–O 10.7 per nm² at 2.04–2.31 Å, Cr–Al 5.3 per nm² at 2.42–2.47 Å, Cr–Mg 7.1 per nm² at 2.59–2.93 Å", "structure": {"cell_A": [[-2.85, 4.937, 0.0], [-8.551, -4.937, 0.0], [0.0, 0.0, 43.2]], "symbols": "Al Mg Mg O O O O O O O O Al Al Al Al Al Al O O O O O O O O Mg Mg Al Al Mg Mg O O O O O O O O Al Al Al Al Al Al O O O O O O O O Mg Mg Al Al Mg Mg O O O O O O O O Al Al Al Al Al Al O O O O O O O O Mg Mg Al Al Mg Mg O O O O O O O O Al Al Al Al Al Al O O O O O O O O Mg Mg Al Al Cr C Cr Al Cr C Cr Al Cr C Cr Al Cr C Cr Al Cr C Cr Al Cr C Cr Al Cr C Cr Al Cr C Cr Al Cr C Cr Al Cr C Cr Al Cr C Cr Al Cr C Cr Al Cr C Cr Al Cr C Cr Al Cr C Cr Al Cr C Cr", "substrate_atoms": 112, "positions_from_the_learned_potential_A": [[-5.71, 3.28, 6.59], [-8.65, 1.59, 6.97], [-2.75, 1.71, 7.04], [-7.18, -2.41, 7.67], [-4.18, -2.41, 7.39], [-8.53, -0.07, 7.67], [-4.41, 2.51, 7.38], [-9.87, -2.41, 7.71], [-2.88, -0.14, 7.37], [-2.87, 4.93, 7.7], [-5.69, 0.01, 7.7], [-4.37, -0.79, 8.67], [-4.16, 4.18, 8.7], [-5.72, 1.55, 8.68], [-9.93, -0.8, 8.57], [-7.17, -0.85, 8.54], [-8.51, -3.26, 8.57], [-2.85, -1.64, 9.46], [-8.52, -1.63, 9.65], [-6.94, 0.78, 9.81], [-7.32, -4.22, 9.8], [-5.65, -1.46, 9.81], [-1.31, 0.7, 9.8], [-4.38, 0.76, 9.75], [-2.9, 3.45, 9.8], [-8.59, 1.62, 10.38], [-2.81, 1.67, 10.43], [-8.54, -4.93, 10.98], [-5.72, -0.01, 11.0], [-5.7, 3.29, 11.49], [-8.55, -1.65, 11.54], [-4.43, -0.73, 12.22], [-1.27, -0.73, 12.22], [-5.7, 1.47, 12.22], [-10.13, -0.73, 12.22], [-6.97, -0.73, 12.22], [-8.55, -3.47, 12.22], [-5.7, -3.29, 12.35], [-2.85, 1.65, 12.35], [-1.43, 0.82, 13.32], [-7.13, -4.11, 13.32], [-2.85, 3.29, 13.32], [-7.13, 0.82, 13.32], [-4.28, 0.82, 13.32], [-5.7, -1.65, 13.32], [-0.0, -0.0, 14.3], [-5.7, -0.0, 14.3], [-4.12, 2.38, 14.42], [-4.43, -2.56, 14.42], [-2.85, 0.18, 14.42], [-6.97, -2.56, 14.42], [-1.58, 2.38, 14.42], [-8.55, 0.18, 14.42], [-2.85, -1.65, 15.07], [-8.55, -1.65, 15.07], [-5.7, -3.29, 15.65], [-2.85, 1.65, 15.65], [-0.0, -0.0, 16.23], [-5.7, -0.0, 16.23], [-1.58, 0.91, 16.87], [-6.97, -4.03, 16.87], [-2.85, 3.11, 16.87], [-7.28, 0.91, 16.87], [-4.12, 0.91, 16.87], [-5.7, -1.82, 16.87], [-2.85, -1.65, 17.0], [-8.55, -1.65, 17.0], [-7.13, -2.47, 17.98], [-4.28, -2.47, 17.98], [-8.55, 0.0, 17.98], [-4.28, 2.47, 17.98], [-1.43, 2.47, 17.98], [-2.85, -0.0, 17.98], [-5.7, -3.29, 18.95], [-2.85, 1.65, 18.95], [-9.82, -0.91, 19.08], [-1.58, -0.91, 19.08], [-8.55, -3.11, 19.08], [-4.12, -0.91, 19.08], [-7.28, -0.91, 19.08], [-5.7, 1.82, 19.08], [-11.38, 0.01, 19.83], [-5.7, -0.0, 19.6], [-5.67, 3.31, 20.27], [-8.62, -1.69, 20.3], [-5.71, -3.3, 20.88], [-2.83, 1.66, 20.83], [-7.35, -2.43, 21.46], [-4.07, -2.35, 21.43], [-8.63, -0.22, 21.46], [-4.35, 2.58, 21.63], [-9.88, -2.41, 21.7], [-2.79, -0.12, 21.64], [-11.39, 0.0, 21.82], [-5.6, 0.06, 21.49], [-4.26, -0.84, 22.52], [-4.24, 4.13, 22.84], [-5.71, 1.67, 22.52], [-9.96, -0.78, 22.85], [-7.17, -0.85, 22.35], [-8.51, -3.3, 22.85], [-2.93, -1.69, 23.68], [-8.49, -1.61, 23.71], [-7.05, 0.71, 23.32], [-9.99, 0.82, 23.83], [-5.76, -1.52, 23.32], [-1.29, 0.75, 23.88], [-4.55, 0.67, 23.72], [-2.84, 3.45, 23.88], [-8.34, 1.77, 24.22], [-2.92, 1.6, 23.65], [-6.03, -0.19, 24.51], [-4.29, -0.83, 36.61], [-4.28, 0.82, 34.45], [-2.86, -0.0, 33.4], [-4.28, -0.83, 32.33], [-4.23, 0.85, 30.27], [-4.12, -0.75, 28.24], [-2.82, -0.01, 26.92], [-4.36, 0.77, 26.08], [-5.71, -3.29, 36.61], [-5.71, -1.65, 34.45], [-7.13, 2.46, 33.4], [-8.56, 1.64, 32.33], [-5.71, -1.65, 30.27], [-5.77, -3.33, 28.25], [-4.2, -2.42, 27.3], [-5.67, -1.61, 26.43], [-5.71, 1.64, 36.61], [-5.71, 3.29, 34.45], [-4.28, 2.46, 33.4], [-5.71, 1.64, 32.33], [-2.81, -1.62, 30.28], [-5.56, 1.74, 28.24], [-4.27, 2.51, 26.92], [-2.97, -1.71, 25.93], [-7.14, -0.83, 36.61], [-7.13, 0.82, 34.45], [-5.71, -0.0, 33.4], [-7.13, -0.83, 32.33], [-7.14, 0.82, 30.27], [-7.22, -0.88, 28.27], [-5.66, 0.02, 27.41], [-7.08, 0.84, 26.43], [-8.56, -3.29, 36.61], [-8.56, -1.65, 34.45], [-7.13, -2.47, 33.4], [-8.56, -3.3, 32.33], [-8.61, -1.68, 30.25], [-8.62, -3.29, 28.06], [-7.19, -2.49, 27.1], [-8.45, -1.58, 25.9], [-1.44, -0.83, 36.61], [-1.43, 0.82, 34.45], [-2.86, 4.93, 33.4], [-4.28, 4.11, 32.33], [-1.45, 0.82, 30.2], [-1.42, -0.82, 28.03], [-8.55, -4.93, 26.97], [-1.39, 0.81, 25.9], [-9.99, -0.83, 36.61], [-9.98, 0.82, 34.45], [-8.56, -0.0, 33.4], [-9.98, -0.83, 32.33], [-7.18, -4.14, 30.24], [-10.02, -0.88, 28.06], [-8.61, -0.03, 27.1], [-7.12, -4.11, 25.99], [-2.86, 1.64, 36.61], [-2.86, 3.29, 34.45], [-1.43, 2.46, 33.4], [-2.86, 1.64, 32.33], [-2.87, 3.28, 30.2], [-2.82, 1.67, 28.0], [-9.96, -2.46, 26.85], [-2.85, 3.33, 25.89]], "relaxed_positions_A": [[-5.71, 3.28, 6.59], [-8.65, 1.59, 6.97], [-2.75, 1.71, 7.04], [-7.18, -2.41, 7.67], [-4.18, -2.41, 7.39], [-8.53, -0.07, 7.67], [-4.41, 2.51, 7.38], [-9.87, -2.41, 7.71], [-2.88, -0.14, 7.37], [-2.87, 4.93, 7.7], [-5.69, 0.01, 7.7], [-4.37, -0.79, 8.67], [-4.16, 4.18, 8.7], [-5.72, 1.55, 8.68], [-9.93, -0.8, 8.57], [-7.17, -0.85, 8.54], [-8.51, -3.26, 8.57], [-2.85, -1.64, 9.46], [-8.52, -1.63, 9.65], [-6.94, 0.78, 9.81], [-7.32, -4.22, 9.8], [-5.65, -1.46, 9.81], [-1.31, 0.7, 9.8], [-4.38, 0.76, 9.75], [-2.9, 3.45, 9.8], [-8.59, 1.62, 10.38], [-2.81, 1.67, 10.43], [-8.54, -4.93, 10.98], [-5.72, -0.01, 11.0], [-5.7, 3.29, 11.49], [-8.55, -1.65, 11.54], [-4.43, -0.73, 12.22], [-1.27, -0.73, 12.22], [-5.7, 1.47, 12.22], [-10.13, -0.73, 12.22], [-6.97, -0.73, 12.22], [-8.55, -3.47, 12.22], [-5.7, -3.29, 12.35], [-2.85, 1.65, 12.35], [-1.43, 0.82, 13.32], [-7.13, -4.11, 13.32], [-2.85, 3.29, 13.32], [-7.13, 0.82, 13.32], [-4.28, 0.82, 13.32], [-5.7, -1.65, 13.32], [0.0, 0.0, 14.3], [-5.7, 0.0, 14.3], [-4.12, 2.38, 14.42], [-4.43, -2.56, 14.42], [-2.85, 0.18, 14.42], [-6.97, -2.56, 14.42], [-1.58, 2.38, 14.42], [-8.55, 0.18, 14.42], [-2.85, -1.65, 15.07], [-8.55, -1.65, 15.07], [-5.7, -3.29, 15.65], [-2.85, 1.65, 15.65], [0.0, 0.0, 16.23], [-5.7, 0.0, 16.23], [-1.58, 0.91, 16.87], [-6.97, -4.03, 16.87], [-2.85, 3.11, 16.87], [-7.28, 0.91, 16.87], [-4.12, 0.91, 16.87], [-5.7, -1.82, 16.87], [-2.85, -1.65, 17.0], [-8.55, -1.65, 17.0], [-7.13, -2.47, 17.98], [-4.28, -2.47, 17.98], [-8.55, 0.0, 17.98], [-4.28, 2.47, 17.98], [-1.43, 2.47, 17.98], [-2.85, 0.0, 17.98], [-5.7, -3.29, 18.95], [-2.85, 1.65, 18.95], [-9.82, -0.91, 19.08], [-1.58, -0.91, 19.08], [-8.55, -3.11, 19.08], [-4.12, -0.91, 19.08], [-7.28, -0.91, 19.08], [-5.7, 1.82, 19.08], [-11.38, 0.01, 19.83], [-5.7, 0.0, 19.61], [-5.67, 3.31, 20.27], [-8.62, -1.68, 20.3], [-5.71, -3.3, 20.87], [-2.82, 1.66, 20.83], [-7.35, -2.43, 21.48], [-4.07, -2.35, 21.44], [-8.62, -0.21, 21.48], [-4.35, 2.58, 21.64], [-9.87, -2.41, 21.71], [-2.79, -0.12, 21.64], [-11.39, 0.0, 21.83], [-5.6, 0.06, 21.52], [-4.25, -0.84, 22.54], [-4.24, 4.13, 22.85], [-5.7, 1.68, 22.54], [-9.97, -0.79, 22.86], [-7.17, -0.85, 22.37], [-8.52, -3.3, 22.86], [-2.91, -1.68, 23.69], [-8.5, -1.62, 23.74], [-7.04, 0.72, 23.36], [-10.02, 0.8, 23.86], [-5.75, -1.52, 23.36], [-1.29, 0.75, 23.9], [-4.53, 0.67, 23.77], [-2.85, 3.45, 23.9], [-8.39, 1.74, 24.17], [-2.91, 1.61, 23.64], [-6.0, -0.17, 24.52], [-4.29, -0.82, 36.6], [-4.28, 0.82, 34.43], [-2.86, -0.0, 33.38], [-4.28, -0.83, 32.31], [-4.23, 0.85, 30.27], [-4.17, -0.76, 28.23], [-2.83, -0.01, 26.95], [-4.34, 0.79, 26.07], [-5.71, -3.29, 36.6], [-5.71, -1.65, 34.43], [-7.14, 2.47, 33.38], [-8.56, 1.64, 32.31], [-5.7, -1.65, 30.27], [-5.77, -3.33, 28.27], [-4.19, -2.42, 27.28], [-5.68, -1.66, 26.4], [-5.71, 1.65, 36.6], [-5.71, 3.29, 34.43], [-4.28, 2.47, 33.38], [-5.71, 1.64, 32.31], [-2.81, -1.62, 30.27], [-5.59, 1.71, 28.23], [-4.28, 2.5, 26.95], [-2.93, -1.69, 25.98], [-7.14, -0.82, 36.6], [-7.14, 0.82, 34.43], [-5.71, -0.0, 33.38], [-7.13, -0.83, 32.31], [-7.13, 0.82, 30.27], [-7.21, -0.87, 28.28], [-5.68, 0.02, 27.34], [-7.12, 0.85, 26.4], [-8.56, -3.29, 36.6], [-8.56, -1.65, 34.43], [-7.14, -2.47, 33.38], [-8.56, -3.3, 32.31], [-8.61, -1.68, 30.24], [-8.62, -3.31, 28.08], [-7.19, -2.5, 27.13], [-8.47, -1.6, 25.96], [-1.44, -0.82, 36.6], [-1.43, 0.82, 34.43], [-2.86, 4.93, 33.38], [-4.28, 4.11, 32.31], [-1.45, 0.81, 30.2], [-1.4, -0.81, 28.05], [-8.56, -4.94, 26.96], [-1.41, 0.81, 25.93], [-9.99, -0.82, 36.6], [-9.99, 0.82, 34.43], [-8.56, -0.0, 33.38], [-9.98, -0.83, 32.31], [-7.19, -4.15, 30.23], [-10.03, -0.88, 28.08], [-8.61, -0.04, 27.13], [-7.11, -4.1, 26.03], [-2.86, 1.65, 36.6], [-2.86, 3.29, 34.43], [-1.43, 2.47, 33.38], [-2.86, 1.64, 32.31], [-2.87, 3.28, 30.2], [-2.82, 1.66, 28.03], [-9.97, -2.46, 26.88], [-2.86, 3.31, 25.93]], "largest_force_eV_per_A": 0.061}, "notes_on_the_results": {"warnings": ["The slab of MgAl₂O₄ carries a field, by which its levels are put 1.92 eV lower at the interface than in its middle. The values are less sure for that.", "Alone, the slab of MgAl₂O₄ has states deep in its gap, as a face that isn't fully reconstructed does. Its bare levels, the dipole and the work may therefore be far from a real surface's, and so may the line-up where the crystals hardly bond."]}, "run_times": ["structure search with the learned potential PET-MAD and D3 (176 atoms): 418 s on 16 vCPUs (AMD EPYC).", "r²SCAN+rVV10 potentials and edges of a bulk crystal in our DFT code (14 atoms): 4 s on 16 vCPUs (AMD EPYC).", "HSE06 band edges of a bulk crystal in our DFT code (14 atoms): 11 s on 16 vCPUs (Intel Xeon).", "r²SCAN+rVV10 relaxation of a slab in our DFT code, 5 runs (64 to 176 atoms): 76 to 949 s each on 16 vCPUs (AMD EPYC).", "r²SCAN+rVV10 single point of a slab in our DFT code, 5 runs (64 to 176 atoms): 62 to 684 s each on 16 vCPUs (AMD EPYC, Intel Xeon)."]}